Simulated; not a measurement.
{"material": "Cmcm TiSi₂(010) on Pca2₁ ZrO₂(100)", "family": "metals on semiconductors and insulators", "design": {"substrate": "ZrO2 Pca2_1", "film": "TiSi2 Cmcm", "fit": 1}, "method": "One abrupt interface between two stoichiometric slabs in vacuum, at 0 K, with the film strained to the substrate. Indices are on the axes of each space group's standard setting. Each crystal was relaxed beforehand in r²SCAN+rVV10 in VASP. The learned potential PET-MAD ranked its faces and endings, and with D3 chose the arrangement, and but for magnetic metals and some other magnets set the film's thinning and inner displacements and each slab's far face, which DFT holds as they are. r²SCAN+rVV10 in our DFT code (PAW, 480 eV, dipole correction) relaxed up to 6 Å on each side of the interface, and the same atoms of each slab alone, for up to three pairs of endings. The values are those of the pair with the highest work of separation less the cost of its two cuts, which is the potential's less what the bare slabs gain in DFT. Band edges are those of the unstrained bulk crystals in HSE06, plus any spin–orbit shift from r²SCAN in VASP, lined up by the atoms' potentials in each slab's middle, and followed to the interface along any field there.", "check_against_measurements": {"summary": "The barriers were compared with published measurements on 249 pairs, whatever face was measured and with a pair's two barriers related by its measured gap, and were 0.45 eV off for electrons and 0.53 for holes (root mean square), with the largest misses on wide gaps. Their differences between two substrates under one metal beat predicting none, though for electrons only narrowly without the gaps of over 5 eV, but those between two metals on one substrate didn't: they were 0.44 eV off against 0.38, though 70% of those measured at 0.2 eV or more had the right sign. The works were compared with those of 62 pairs, mostly from liquid drops on ceramics or glass and then raised by 28% (the median by which the solid metals' calculated surface energies exceed their liquids' measured surface tensions), and were 0.76 J/m² too high on average, most of all on nitrides, SiC and diamond, and their differences were worse than predicting none (1.04 against 0.54 J/m²). The dipole is unchecked. Where two metals' barriers were calculated to differ by 0.65 eV or more, the measured difference was typically a third of that, so a ranking of metals is the calculation's, and may not hold in real contacts. The 25 electron barriers that were calculated at 0.6 eV or less, with 1.5 eV or more for holes, were 0.5 eV too low on average. About a fifth of the library was added after this comparison: most of its magnets, ordered alloys and semimetals, every crystal of over 24 atoms, and those with Pr, Nd or a noble gas. Eleven electron barriers with those metals, seven of them Cr's, were then 0.77 eV off, or 0.43 without Cr on BN, which was 2.2 eV too low. Three more were stopped unfinished.", "properties": {"electron barrier": {"bar": "missed, with an error in a change of substrate of 0.63 eV, against a bar of 0.40 and 1.31 for predicting no change", "least_change_taken_as_resolved": "0.65 eV"}, "hole barrier": {"bar": "missed, with an error in a change of substrate of 0.80 eV, against a bar of 0.40 and 1.71 for predicting no change", "least_change_taken_as_resolved": "0.8 eV"}}, "failed": {"a barrier's change between two metals on one substrate": "an error of 0.44 eV, against a bar of 0.40 and 0.38 for predicting no change", "work of separation": "an error in a change of 1.04 J/m², against a bar of 0.45 and 0.54 for predicting no change"}}, "known_limit": "Against measurements of liquid metals on crystals with a gap, this method's works of separation did worse than predicting no change. They are those of ideal, clean faces, and can be many times the measured ones, above all on diamond, SiC and nitrides.", "warnings": ["Nothing tests how far the two crystals would react in time, or whether this interface could be grown. Other faces, endings or oxygen contents can give very different values."], "caution": "Some of these results are doubtful; see the notes after them.", "substrate": {"formula": "ZrO2", "space_group": "Pca2_1", "lattice_lengths_A": [5.272, 5.064, 5.085], "face": "(100)", "cells_in_the_ending": 1, "outer_planes_before_relaxing": "O, O at 0.5 Å, Zr at 1.1 Å, Zr at 1.4 Å (the cut goes through a plane of O₂, and leaves it partly filled, with O)", "on_the_relaxed_bare_face": "each element's outermost atom lies at a depth of 0.0 Å for O and 0.9 Å for Zr", "hse06_gap_eV": 5.5, "r2scan_rvv10_gap_without_spin_orbit_coupling_eV": 4.39, "spin_orbit_coupling_included": true, "bare_ionisation_energy_eV": 8.55, "bare_electron_affinity_eV": 3.04}, "film": {"formula": "TiSi2", "space_group": "Cmcm", "lattice_lengths_A": [3.522, 13.501, 3.563], "face": "(010)", "cells_in_the_ending": 1, "outer_planes_before_relaxing": "Ti, Si at 0.6 Å, Si at 2.2 Å, Ti at 2.8 Å", "on_the_relaxed_bare_face": "each element's outermost atom lies at a depth of 0.0 Å for Si and 0.0 Å for Ti", "note": "The lattice lengths are the unstrained crystal's, and the bare levels the strained film's.", "bare_work_function_eV": 3.72}, "fit": "2 cells of TiSi₂(010) on 1 of ZrO₂(100), with [101] along [010], in 25.8 Å² and 66 atoms; the film is strained by +1.9% and +0.7% in the plane and −0.6% along its normal", "values": {"electron_barrier_eV": 0.87, "hole_barrier_eV": 4.63, "work_of_separation_J_per_m2": 2.49, "shortest_distance_across_A": 1.93, "interface_dipole_eV": -0.19}, "standard_errors": {}, "definitions": {"electron_barrier_eV": "The substrate's conduction edge less the Fermi level.", "hole_barrier_eV": "The Fermi level less the substrate's valence edge.", "work_of_separation_J_per_m2": "The energy to part the interface into two relaxed slabs, with the film still strained.", "shortest_distance_across_A": "The shortest distance between an atom of the substrate and one of the film.", "interface_dipole_eV": "How far joining raises the film's levels against the substrate's, from where a common vacuum level puts them."}, "search": ["the learned potential PET-MAD, with D3's dispersion, relaxed 40 placings of 3 pairs of endings, and has a work of separation of 2.71 J/m² for this one", "ZrO₂ ends, before relaxing and in one cell of its face, in O, O at 0.5 Å, Zr at 1.1 Å, Zr at 1.4 Å (the cut goes through a plane of O₂, and leaves it partly filled, with O)", "TiSi₂ ends, before relaxing and in one cell of its face, in Ti, Si at 0.6 Å, Si at 2.2 Å, Ti at 2.8 Å"], "other_endings": ["in the same DFT with TiSi₂ ending in Si₂, Ti at 2.0 Å, Si at 2.6 Å, which ranks 0.61 J/m² behind: electron barrier 0.98 eV, hole barrier 4.52 eV, dipole +1.26 eV and work of separation 1.88 J/m², with a bare work function of 5.28 eV for TiSi₂ and Si–O nearest across (its joined cell's furthest atom, of O, moved 0.28 Å)", "in the same DFT with TiSi₂ ending in Si, Ti at 0.6 Å, Si₂ at 2.6 Å, which ranks 0.75 J/m² behind: electron barrier 1.65 eV, hole barrier 3.85 eV, dipole −0.51 eV and work of separation 1.67 J/m², with a bare work function of 4.18 eV for TiSi₂ and Ti–O nearest across (its joined cell's furthest atom, of O, moved 0.41 Å)"], "bonding": "shortest distance across 1.93 Å (Ti–O, the film's atom first); contacts within 1.17 times their covalent radii and 0.7 Å of both atoms' shortest: Ti–O 7.8 per nm² at 1.93–1.97 Å", "structure": {"cell_A": [[5.064, 0.0, 0.0], [0.0, 5.085, 0.0], [0.0, 0.0, 44.8]], "symbols": "O O Zr Zr O O O O Zr Zr O O O O Zr Zr O O O O Zr Zr O O O O Zr Zr O O O O Zr Zr O O O O Zr Zr O O Si Si Ti Si Si Ti Si Si Ti Si Si Ti Si Si Ti Si Si Ti Si Si Ti Si Si Ti", "substrate_atoms": 42, "positions_from_the_learned_potential_A": [[0.03, 3.84, 6.9], [2.51, 1.14, 7.08], [1.22, 2.55, 7.85], [3.83, 5.04, 8.01], [2.74, 3.48, 8.7], [0.1, 1.27, 8.96], [0.11, 3.8, 9.5], [2.77, 0.86, 9.83], [3.85, 2.54, 10.45], [1.19, 5.06, 10.73], [2.21, 3.31, 11.33], [4.89, 1.26, 11.75], [4.88, 3.8, 12.07], [2.17, 0.71, 12.54], [1.18, 2.55, 13.08], [3.88, 0.01, 13.4], [2.89, 3.25, 13.94], [0.19, 1.27, 14.46], [0.19, 3.81, 14.65], [2.89, 0.71, 15.18], [3.88, 2.55, 15.71], [1.18, 0.01, 16.04], [2.17, 3.25, 16.57], [4.87, 1.27, 17.1], [4.87, 3.81, 17.28], [2.17, 0.71, 17.81], [1.18, 2.55, 18.35], [3.88, 0.01, 18.67], [2.89, 3.25, 19.21], [0.17, 1.27, 19.73], [0.18, 3.81, 20.01], [2.85, 0.77, 20.47], [3.86, 2.54, 20.98], [1.17, 0.03, 21.29], [2.27, 3.38, 21.95], [4.93, 1.3, 22.29], [4.94, 3.85, 22.76], [2.24, 0.87, 23.11], [1.22, 2.54, 23.67], [3.83, 0.03, 23.92], [2.64, 3.6, 24.66], [4.97, 1.44, 24.78], [1.3, 5.04, 37.9], [1.3, 2.5, 37.88], [0.03, 3.77, 35.88], [2.56, 3.77, 35.41], [3.83, 2.5, 33.79], [1.3, 2.5, 33.19], [0.03, 3.77, 31.25], [2.56, 3.78, 31.21], [1.3, 5.05, 29.27], [1.3, 2.51, 28.67], [0.04, 3.8, 27.01], [0.03, 1.24, 26.7], [3.83, 2.5, 37.9], [3.83, 5.05, 37.88], [2.56, 1.23, 35.88], [0.03, 1.23, 35.41], [1.3, 5.04, 33.79], [3.83, 5.04, 33.19], [2.57, 1.23, 31.25], [0.03, 1.23, 31.22], [3.83, 2.5, 29.27], [3.83, 5.03, 28.68], [2.55, 1.2, 27.05], [2.57, 3.75, 26.63]], "relaxed_positions_A": [[0.03, 3.84, 6.9], [2.51, 1.14, 7.08], [1.22, 2.55, 7.85], [3.83, 5.04, 8.01], [2.74, 3.48, 8.7], [0.1, 1.27, 8.96], [0.11, 3.8, 9.5], [2.77, 0.86, 9.83], [3.85, 2.54, 10.45], [1.19, 5.06, 10.73], [2.21, 3.31, 11.33], [4.89, 1.26, 11.75], [4.88, 3.8, 12.07], [2.17, 0.71, 12.54], [1.18, 2.55, 13.08], [3.88, 0.01, 13.4], [2.89, 3.25, 13.94], [0.19, 1.27, 14.46], [0.19, 3.81, 14.65], [2.89, 0.71, 15.18], [3.88, 2.55, 15.71], [1.18, 0.01, 16.04], [2.17, 3.25, 16.57], [4.87, 1.27, 17.1], [4.87, 3.81, 17.28], [2.17, 0.71, 17.81], [1.18, 2.55, 18.35], [3.88, 0.01, 18.67], [2.89, 3.25, 19.21], [0.19, 1.26, 19.68], [0.19, 3.81, 19.99], [2.87, 0.76, 20.44], [3.88, 2.53, 21.0], [1.2, 0.01, 21.31], [2.3, 3.38, 21.93], [4.94, 1.28, 22.25], [4.98, 3.83, 22.77], [2.24, 0.86, 23.1], [1.23, 2.51, 23.71], [3.84, 0.01, 23.92], [2.67, 3.58, 24.62], [4.94, 1.45, 24.75], [1.29, 5.03, 37.97], [1.28, 2.49, 37.95], [0.02, 3.76, 35.94], [2.55, 3.76, 35.48], [3.82, 2.49, 33.86], [1.28, 2.49, 33.26], [0.01, 3.76, 31.28], [2.55, 3.77, 31.26], [1.28, 5.03, 29.29], [1.29, 2.5, 28.65], [0.03, 3.79, 27.01], [0.01, 1.22, 26.66], [3.82, 2.49, 37.97], [3.81, 5.04, 37.95], [2.55, 1.22, 35.94], [0.02, 1.22, 35.48], [1.29, 5.03, 33.86], [3.82, 5.04, 33.26], [2.55, 1.22, 31.28], [0.02, 1.22, 31.26], [3.81, 2.49, 29.3], [3.81, 5.02, 28.66], [2.53, 1.2, 27.03], [2.56, 3.76, 26.58]], "largest_force_eV_per_A": 0.026}, "notes_on_the_results": {"warnings": ["ZrO₂'s bare levels, and so the dipole, are those of its partly filled plane, and may be far from a real surface's. So may the line-up, where the crystals hardly bond."]}, "run_times": ["structure search with the learned potential PET-MAD and D3 (66 atoms): 240 s on 16 vCPUs (AMD EPYC).", "r²SCAN+rVV10 potentials and edges of a bulk crystal in our DFT code (12 atoms): 8 s on 16 vCPUs (Intel Xeon).", "HSE06 band edges of a bulk crystal in our DFT code (12 atoms): 8 s on 16 vCPUs (AMD EPYC).", "r²SCAN+rVV10 relaxation of a slab in our DFT code, 7 runs (24 to 66 atoms): 25 to 149 s each on 16 vCPUs (AMD EPYC).", "r²SCAN+rVV10 single point of a slab in our DFT code, 7 runs (24 to 66 atoms): 18 to 66 s each on 16 vCPUs (AMD EPYC, Intel Xeon)."]}